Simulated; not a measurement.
{"title": "Diffusion of Li through CsCl-type RuSi, as an interstitial", "series": ["Guests in CsCl-type RuSi, between the sites", "Li in silicides, between the sites"], "method": "Plane-wave PAW DFT in our DFT code, in a neutral periodic cell of the ideal crystal, of fixed size, at 0 K, with no zero-point energy or spin–orbit coupling. The learned potential PET-OMat-S 1.0 proposed starting structures, and gives none of the values. r²SCAN relaxed them with quicker settings: a 2×2×2 k-mesh, a smearing of 0.2 eV, coarser grids, larger cores for a host's late metals, and plane waves that fade out around 390 eV. r²SCAN's energies are single points at those structures, on a 6×6×6 mesh (interpolated from a coarser one) with that cutoff at 450 eV and a search for lower electronic and magnetic states, and are extrapolated from a smearing of 0.1 eV to none. PBEsol, RPBE and optB86b-vdW gave single points on the coarse mesh, with spin only where r²SCAN has moments and with those structures stretched to each one's own lattice, and take r²SCAN's correction for the mesh.", "search": "The potential found 15 forms and tried 86 paths between them. r²SCAN then made 35 relaxations, screened the saddles that could matter by single points, and made 23 climbing-image elastic bands, from bent starts. No saddle's vibrations were calculated. The search lets the guest push out a host atom that stays near, but adds no other defect to the ideal crystal. This is diffusion through the perfect lattice, while in a real film grain boundaries are often much faster.", "definitions": "The migration barrier is the highest saddle of the lowest path found on which the guest can travel without end, over the defect's lowest form. The highest saddle over the guest's own element is the solution energy plus the barrier. The guest comes from body-centred cubic Li. A relaxation volume is by how much the defect would swell a free crystal, and directions are on the conventional cell's three axes.", "known_errors": "Interstitials' barriers in compounds haven't been checked against measurements. In tests, a final mesh 1.6 times as dense moved 9 barriers by 0.01 eV on average (0.4% of their size, and 0.03 eV at most), and 21 vacancies' formation energies by 0.03 eV on average (1.4% of their size, and 0.13 eV at most). Cells of twice the size moved 14 barriers by 0.09 eV on average (3.0% of their size, and 0.39 eV at most), and 12 vacancies' formation energies by 0.07 eV on average (2.3% of their size, and 0.29 eV at most). VASP in our DFT code's place moved 7 barriers by 0.01 eV on average (0.3% of their size, and 0.02 eV at most), and 4 vacancies' formation energies by 0.01 eV on average (0.3% of their size, and 0.02 eV at most). The search can miss a lower path or form. Of 53 routes that a test searched again, twice as hard and with other potentials, 4 ended with a saddle or a resting form over 0.1 eV lower, and 2 with one that much higher, by up to 23% of the barrier. ", "host": {"name": "CsCl-type RuSi", "structure": "CsCl type", "space_group": "Pm-3m (221)", "r²SCAN lattice constants, Å": [2.914, 2.914, 2.914], "r²SCAN bulk modulus, GPa": 279, "supercell": "108 sites, at least 12.36 Å from their images", "formation energy, eV per atom": {"r²SCAN": -0.65, "PBEsol": -0.71, "RPBE": -0.6, "optB86b-vdW": -0.59}, "r²SCAN mean Bader charges, e": {"Ru": -0.78, "Si": 0.78}, "r²SCAN chemical potentials, in eV from the pure elements'": {"Si-rich": {"Ru": -1.3, "Si": 0.0}}}, "values": {"migration barrier, eV": {"r²SCAN": 0.44, "PBEsol": 0.2, "RPBE": 0.39, "optB86b-vdW": 0.36}, "solution energy, eV": {"r²SCAN": 5.13, "PBEsol": 5.24, "RPBE": 4.79, "optB86b-vdW": 4.8}, "highest saddle over the guest's own element, eV": {"r²SCAN": 5.57, "PBEsol": 5.44, "RPBE": 5.18, "optB86b-vdW": 5.16}, "directions": "That barrier is for travel in all three dimensions.", "with the guest never resting on a host atom's site": {"lowest such form over the lowest of all, eV": {"r²SCAN": 0.31, "PBEsol": 0.2, "RPBE": 0.34, "optB86b-vdW": 0.34}, "migration barrier from that form, eV": {"r²SCAN": 0.25, "PBEsol": 0.15, "RPBE": 0.19, "optB86b-vdW": 0.17}}, "agreement": "r²SCAN, PBEsol, RPBE and optB86b-vdW put the migration barrier from 0.20 to 0.44 eV, a spread of 55% of r²SCAN's value."}, "rates": {"about": "Each is log₁₀ of a rate in s⁻¹, as ν exp(−E/kT) with that functional's energy. ν is 3.7 THz, the frequency in a sine-shaped well of the limiting hop's r²SCAN height, length and mass. That leaves out the entropy and the number of equivalent hops, which can add two or more decades, and an error of 0.1 eV is 0.75 decades at 400 °C. Where the barrier is under a few kT, this law doesn't hold.", "one interstitial's passages over the highest saddle": {"100 °C": {"r²SCAN": 6.6, "PBEsol": 9.9, "RPBE": 7.3, "optB86b-vdW": 7.7}, "400 °C": {"r²SCAN": 9.3, "PBEsol": 11.1, "RPBE": 9.6, "optB86b-vdW": 9.9}, "800 °C": {"r²SCAN": 10.5, "PBEsol": 11.7, "RPBE": 10.7, "optB86b-vdW": 10.9}}}, "the lowest form, in r²SCAN": {"form": "The guest is on a site of Si, 0.5 Å from its centre. Empty or shared site: Si (3.4 Å from the guest). An atom of Si lies off the sites, 2.1 Å from the guest. An atom of Si (4.2 Å from the guest) lies off the sites, 2.1 Å from an atom of Si.", "guest's nearest atoms' distances, Å": {"Si": [2.1, 2.42], "Ru": [2.37, 2.37, 2.37, 2.37]}, "guest's moment, μB": 0.0, "relaxation volume, Å³": 19.1}, "the highest saddle, in r²SCAN": {"on a hop in which": "the guest moves 1.87 Å, an atom of Si moves 1.55 Å and an atom of Si moves 1.55 Å", "guest's nearest atoms' distances, Å": {"Si": [1.97, 1.99], "Ru": [2.18, 2.18, 2.18, 2.18]}, "guest's Bader charge, e": 0.73, "guest's Bader volume, Å³": 2.1, "guest's moment, μB": 0.0, "relaxation volume, Å³": 14.1, "atoms around the guest (x y z from it, Å)": "Si -1.97 0.00 0.00; Si 1.99 0.00 0.00; Ru 0.11 1.54 1.54; Ru 0.11 1.54 -1.54; Ru 0.11 -1.54 1.54; Ru 0.11 -1.54 -1.54; Si -1.34 0.00 2.91; Si -1.34 0.00 -2.91; Si -1.34 2.91 0.00; Si -1.34 -2.91 0.00; Si 1.54 0.00 2.91; Si 1.54 0.00 -2.92; Si 1.54 2.92 0.00; Si 1.54 -2.92 0.00"}, "path": {"about": "Energies here are r²SCAN's with the quicker settings, over form A, which is the lowest with the final ones. These hops can be repeated without end, and each round advances the guest by 2.06 Å along [0 1 -1] on average.", "forms": {"A": {"energy, eV": 0.0, "form": "The guest is on a site of Si, 0.5 Å from its centre. Empty or shared site: Si (3.4 Å from the guest). An atom of Si lies off the sites, 2.1 Å from the guest. An atom of Si (4.2 Å from the guest) lies off the sites, 2.1 Å from an atom of Si."}, "B": {"energy, eV": 0.37, "form": "The guest lies off the sites, 0.89 Å from the nearest. Empty or shared site: Si (0.9 Å from the guest). An atom of Si lies off the sites, 1.96 Å from the guest."}}, "hops": [{"from": "A", "to": "B", "in which": "an atom of Si moves 1.19 Å", "top, eV": 0.4}, {"from": "B", "to": "A", "in which": "an atom of Si moves 1.19 Å", "top, eV": 0.4}, {"from": "A", "to": "A", "in which": "the guest moves 1.87 Å, an atom of Si moves 1.55 Å and an atom of Si moves 1.55 Å", "top, eV": 0.45}]}, "run_times": ["r²SCAN relaxation of the perfect supercell, in our DFT code (108 atoms): 90 s on 16 vCPUs (Intel Xeon).", "r²SCAN single points at the full cutoff, on the fine mesh with a search for lower electronic states, and on the coarse mesh, in our DFT code, 6 runs (108 to 109 atoms): 40 to 50 s each on one H100.", "single points in PBEsol, RPBE, optB86b-vdW, in our DFT code, 2 runs (108 to 109 atoms): 11 to 26 s each on one H100.", "relaxations of a reference crystal or molecule in each functional, in our DFT code, 8 runs (2 to 8 atoms): 6 to 16 s each on 8 vCPUs (AMD EPYC, Intel Xeon).", "a search for forms and paths with the learned potential PET-OMat-S 1.0, which only proposes structures (109 atoms): 1,438 s on 8 vCPUs (AMD EPYC).", "a stretch of the search for the lowest path, which is many r²SCAN relaxations and elastic bands, in our DFT code (109 atoms): 617 s on one H100."]}